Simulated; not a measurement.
{"series": "Adsorption of Br2 on monoclinic HfO₂(-111)", "what_changes": "how the surface is ended", "about": "These values are gathered from the members' own records, and the series may have further members that aren't given here. A pair of members is compared in the methods that have both. The methods disagree on it if two put it in opposite orders, each by more than any stated margin, and it's otherwise too close to tell if one is within that margin. Signs are counted likewise. A percentage is null where the mean size is within the margin. Agreement between methods doesn't show that they're right.", "quantities": [{"quantity": "adsorption energy, in eV", "methods_and_checks": ["Plane-wave PAW DFT, with one adsorbate in a periodic slab's cell. A learned potential proposed the poses, r²SCAN+rVV10 relaxed the best, and the other functionals took its lowest structure, which they relaxed again on metals and left as it was elsewhere, so another form may be lower in them. Each value is for the lowest structure found in which the adsorbate stays whole, counted from the clean slab and the free adsorbate, and is negative for binding. A member that reacted in every start, or in effect in its lowest structure, is missing. Reactions weren't searched for and no barrier was calculated, so a member with no remark on a lower product may be only metastable too. Members can also differ in their cell, as each one's coverage shows, and unlike surfaces in their slab's thickness and in how fully they're ended."], "members": [{"member": "bare monoclinic HfO₂(-111)", "note": "0.8 per nm²; Br bonded to the surface's Hf at 2.76 Å; the search also met a lower product of a reaction, at -1.19 eV in r²SCAN+rVV10; its class is unchecked against measurements", "r²SCAN+rVV10": -0.9, "rev-vdW-DF2": -0.77, "RPBE-D3": -0.67, "HSE06-D3": -0.87, "ωB97M-V": -0.66}, {"member": "fluorinated monoclinic HfO₂(-111), with 18.3 F per nm²", "note": "0.8 per nm²; Br partly bonded to the surface's Hf at 3.42 Å; counted from a metastable form of the clean slab; its class is unchecked against measurements", "r²SCAN+rVV10": -0.45, "rev-vdW-DF2": -0.32, "RPBE-D3": -0.22, "HSE06-D3": -0.49, "ωB97M-V": -0.44}, {"member": "hydroxylated monoclinic HfO₂(-111), with 2.3 terminal OH and 2.3 bridging OH per nm²", "note": "0.8 per nm²; Br bonded to the surface's Hf at 3.20 Å, hydrogen-bonded; its class is unchecked against measurements", "r²SCAN+rVV10": -0.93, "rev-vdW-DF2": -0.83, "RPBE-D3": -0.77, "HSE06-D3": -0.92, "ωB97M-V": -0.71}], "agreement": {"margin": 0.05, "all methods": {"on_each_member's_sign": {"agree": 3, "disagree": 0}, "on_each_pair's_order": {"agree": 2, "disagree": 0, "too_close_to_tell": 1}}, "rev-vdW-DF2 against r²SCAN+rVV10": {"on_each_member's_sign": {"agree": 3, "disagree": 0}, "on_each_pair's_order": {"agree": 2, "disagree": 0, "too_close_to_tell": 1}, "mean_difference": 0.12, "mean_absolute_difference_as_percent_of_the_mean_size": 15.8, "mean_absolute_difference_in_changes_between_members_as_percent_of_their_mean_size": 6.2}, "RPBE-D3 against r²SCAN+rVV10": {"on_each_member's_sign": {"agree": 3, "disagree": 0}, "on_each_pair's_order": {"agree": 2, "disagree": 0, "too_close_to_tell": 1}, "mean_difference": 0.207, "mean_absolute_difference_as_percent_of_the_mean_size": 27.2, "mean_absolute_difference_in_changes_between_members_as_percent_of_their_mean_size": 14.6}, "HSE06-D3 against r²SCAN+rVV10": {"on_each_member's_sign": {"agree": 3, "disagree": 0}, "on_each_pair's_order": {"agree": 2, "disagree": 0, "too_close_to_tell": 1}, "mean_difference": 0.0, "mean_absolute_difference_as_percent_of_the_mean_size": 3.5, "mean_absolute_difference_in_changes_between_members_as_percent_of_their_mean_size": 14.6}, "ωB97M-V against r²SCAN+rVV10": {"on_each_member's_sign": {"agree": 3, "disagree": 0}, "on_each_pair's_order": {"agree": 2, "disagree": 0, "too_close_to_tell": 1}, "mean_difference": 0.157, "mean_absolute_difference_as_percent_of_the_mean_size": 20.6, "mean_absolute_difference_in_changes_between_members_as_percent_of_their_mean_size": 47.9}}}]}